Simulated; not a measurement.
{"property": "how strain changes a point defect's energies", "host": "monoclinic ZrO2", "formula": "ZrO2", "defect": "C on a site of O paired with Y on a site of Zr", "symbol": "C_O–Y_Zr", "method": "Plane-wave PAW DFT, in a supercell of 144 sites with one k-point away from Γ, Gaussian smearing of 0.01 eV and no symmetry, at 0 K and without vibrations, dispersion or spin–orbit coupling. Each charge starts from its own lowest site, structure and spin, which a search of many sites, rebonded shapes and random moves had found in r²SCAN and HSE06, without strain and with an older build. HSE06 relaxed the atoms to 0.005 eV/Å without strain, and to 0.01 at each strain of the series. DD-r²SCAN and r²SCAN each moved the atoms again, without strain. Each method has its own lattice and elastic constants, and its cutoff's middle is 510 eV in HSE06, 570 eV in DD-r²SCAN and 570 eV in r²SCAN. DD-r²SCAN is a dielectric-dependent global hybrid on r²SCAN, whose 20.6% of exact exchange is the inverse of r²SCAN's optical permittivity. Each relaxed cell was searched for lower electronic states, with an open shell's net spin held. A strained one starts from the unstrained structure and magnetic order, so another form may come lower under strain. Dipoles come from the stress less the perfect supercell's, averaged over the defect's own symmetry. Charged formation energies have Kumagai and Oba's correction, with r²SCAN's static permittivity and its slope in the strain. Their dipoles take the band edge's own slope, in place of the program's estimated offset.", "known_error": "Against measurements, and as a share of their mean size, HSE06 missed the volumes of 12 dopants in Si, Ge, GaAs and diamond by 20% on average, the pressure shifts of 16 levels in Si, Ge, GaAs and InP by 19%, and the traceless dipoles of 6 defects in Si and diamond by 26%, with every clear sign right. Most of those levels' shifts are largely the band's own. No other host was checked, and so no oxide or nitride.", "definitions": "Strain and stress are positive in tension. The conventional cell's a lies along x and its b in the plane of x and y, and tensors are listed as xx, yy, zz, yz, xz and xy. The elastic dipole is minus the formation energy's slope in the strain, with the atoms' chemical potentials fixed. The relaxation volume is that energy's slope in the pressure, where 1 Å³ is 6.24 meV/GPa. It's the crystal's change of volume at a fixed number of sites. An atom's listed neighbours are only its nearest, and may leave out bonds that are over about a tenth longer. A charged defect's values depend on where its electrons go, and have the Fermi level tied to the valence band's top unless they name the conduction band. Where a strain splits either edge, dipoles and slopes take its mean, while the series takes the highest valence state and the lowest conduction one. Under biaxial strain the crystal is a film on the named plane with a free face, and under uniaxial stress a bar along the named direction with free sides, both by linear elasticity. The values hold only for the printed form and its copies under the host's symmetry. Any form on an unlike site or along an unlike bond wasn't strained, though it can lie close in energy and have slopes of the other sign.", "notes": ["By the search it can also take the charge -3, -1 and +5, at which it wasn't strained.", "All the methods share a supercell and k-point that needn't have the host's symmetry. Where an unpaired electron has nearly equal orbitals to choose from, that can pick one or turn the dipole."], "host_crystal": {"space_group": "P2_1/c", "a_b_c_Å": {"HSE06": [5.15, 5.197, 5.323], "DD-r²SCAN": [5.135, 5.199, 5.305], "r²SCAN": [5.153, 5.225, 5.33]}, "β_in_HSE06_degrees": 99.6, "volume_per_atom_Å3": {"HSE06": 11.71, "DD-r²SCAN": 11.65, "r²SCAN": 11.8}, "bulk_modulus_GPa": {"HSE06": 203, "DD-r²SCAN": 185, "r²SCAN": 176}, "elastic_constants_in_HSE06_GPa": {"C11": 344, "C12": 177, "C13": 107, "C15": 45, "C22": 393, "C23": 170, "C25": -6, "C33": 293, "C35": 1, "C44": 87, "C46": -10, "C55": 92, "C66": 130}, "band_gap_eV": {"HSE06": 5.3, "DD-r²SCAN": 6.02, "r²SCAN": 4.15}, "gap_under_pressure_meV_per_GPa": {"HSE06": -3.6, "DD-r²SCAN": 1.9, "r²SCAN": 0.8}, "dipole_to_add_per_unit_charge_for_the_conduction_band_in_HSE06_eV": [0.1, 3.7, -3.5, 0.0, -2.1, 0.0]}, "states": [{"charge": 3, "net_spin_μB": 0, "structure_in_HSE06": {"point_group_within_0.1_Å": "1", "in_words": "One Y has 6 O at 2.12 to 2.30 Å, and lies 0.25 Å from a site of Zr, which in the perfect crystal has 7 neighbours at a mean 2.15 Å. One C lies between the sites, with 2 O at 1.29 to 1.31 Å. A site of O, which in the perfect crystal has 3 neighbours at a mean 2.08 Å, is empty, with 2 Zr at 2.23 to 2.33 Å and 1 Y at 2.31 Å from its middle. The host's other largest moves are O by 0.57 Å, O by 0.48 Å, O by 0.39 Å and Zr by 0.33 Å.", "nearest_atoms_Å": ["Y 0.61 1.19 0.92", "C -0.40 -1.47 0.15", "O -0.65 -0.70 1.16", "O -0.97 -2.64 0.35", "O 1.31 2.57 2.36", "O -1.31 2.00 0.42", "O 1.70 2.58 -0.39", "Zr 1.06 -1.35 -1.80", "O 2.01 -0.16 -0.24", "O 1.57 -0.11 2.56", "Zr -2.19 1.51 -1.38", "O 0.08 -0.32 -3.33", "Zr -2.71 -1.62 1.39"]}, "Bader_charges_and_volumes_in_HSE06": "Y +2.25 e and 12.3 Å³; C +1.19 e and 7.7 Å³; the perfect host's O -1.36 e and 12.7 Å³; the perfect host's Zr +2.73 e and 9.8 Å³", "elastic_dipole_eV": {"HSE06": [16.5, 12.5, 21.2, 1.0, 4.2, -3.0], "DD-r²SCAN": [16.6, 12.9, 20.3, 0.9, 4.1, -2.8], "r²SCAN": [16.4, 13.1, 19.7, 0.9, 3.7, -2.6]}, "relaxation_volume_Å3": {"HSE06": 13.8, "DD-r²SCAN": 15.2, "r²SCAN": 15.6}, "relaxation_volume_with_the_Fermi_level_at_the_conduction_band_Å3": {"HSE06": 12.0, "DD-r²SCAN": 16.1, "r²SCAN": 15.9}, "slopes_of_the_formation_energy": {"meV_per_%_of_biaxial_strain": {"(0 0 1)": {"HSE06": -72, "DD-r²SCAN": -74, "r²SCAN": -82}}, "meV_per_%_of_strain_under_uniaxial_stress": {"[1 0 0]": {"HSE06": -66, "DD-r²SCAN": -81, "r²SCAN": -78}}}}, {"charge": 2, "net_spin_μB": 1, "structure_in_HSE06": {"point_group_within_0.04_Å": "1", "in_words": "One Y has 6 O at 2.15 to 2.29 Å and 1 C at 2.66 Å, and lies 0.15 Å from a site of Zr, which in the perfect crystal has 7 neighbours at a mean 2.15 Å. One C lies between the sites, with 2 O at 1.36 to 1.39 Å and 1 Zr at 2.31 Å. One O lies between the sites, with 1 C at 1.36 Å, 1 Zr at 2.14 Å and 1 Y at 2.29 Å. A site of O, which in the perfect crystal has 3 neighbours at a mean 2.08 Å, is empty, with 1 Y at 2.18 Å and 2 Zr at 2.23 to 2.30 Å from its middle. A site of O, which in the perfect crystal has 3 neighbours at a mean 2.08 Å, is empty, with 2 Zr at 2.20 to 2.25 Å and 1 Y at 2.21 Å from its middle. The host's other largest moves are O by 0.83 Å. The largest moments, in μB, are 0.40 on C, 0.15 on Zr, 0.13 on O and 0.10 on O.", "nearest_atoms_Å": ["Y 0.92 -1.20 0.62", "O -0.38 0.68 0.37", "C -0.37 0.49 -0.98", "O -0.57 1.65 -1.73", "O -0.97 -2.14 0.24", "Zr -2.21 1.59 1.01", "O 1.61 -2.62 2.11", "Zr -1.73 -1.55 -1.59", "O 2.04 -2.68 -0.62", "Zr 1.58 1.11 -2.04", "O 1.86 0.04 2.29", "O 2.49 0.05 -0.47", "Zr 0.49 1.19 3.36"]}, "Bader_charges_and_volumes_in_HSE06": "Y +2.25 e and 12.1 Å³; C +0.54 e and 8.9 Å³; O -1.30 e and 12.1 Å³", "elastic_dipole_eV": {"HSE06": [8.5, 10.6, 3.5, 3.2, 4.3, -0.7], "DD-r²SCAN": [7.3, 10.3, 0.6, 3.1, 4.7, -0.6], "r²SCAN": [7.5, 10.0, 1.0, 2.9, 4.4, -0.7]}, "relaxation_volume_Å3": {"HSE06": 4.4, "DD-r²SCAN": 1.9, "r²SCAN": 2.4}, "relaxation_volume_with_the_Fermi_level_at_the_conduction_band_Å3": {"HSE06": 3.3, "DD-r²SCAN": 2.5, "r²SCAN": 2.7}, "slopes_of_the_formation_energy": {"meV_per_%_of_biaxial_strain": {"(0 0 1)": {"HSE06": -139, "DD-r²SCAN": -154, "r²SCAN": -149}}, "meV_per_%_of_strain_under_uniaxial_stress": {"[1 0 0]": {"HSE06": -16, "DD-r²SCAN": -1, "r²SCAN": -7}}}}, {"charge": 0, "net_spin_μB": 1, "structure_in_HSE06": {"point_group_within_0.04_Å": "1", "in_words": "One Y has 6 O at 2.17 to 2.36 Å and 1 C at 2.84 Å, and lies on a site of Zr, which in the perfect crystal has 7 neighbours at a mean 2.15 Å. One C has 1 O at 1.43 Å and 2 Zr at 2.15 to 2.24 Å, and lies 0.81 Å from a site of O, which in the perfect crystal has 3 neighbours at a mean 2.08 Å. The host's other largest moves are O by 0.65 Å. The largest moments, in μB, are 0.55 on C.", "nearest_atoms_Å": ["Y 0.36 -0.33 1.34", "C -0.38 0.36 -1.31", "O -0.22 0.83 -2.66", "Zr 0.98 2.02 -1.20", "O -1.49 -1.39 0.94", "O -0.87 1.30 2.08", "O 1.07 -1.83 2.83", "Zr -2.25 -0.80 -0.90", "O 1.99 0.91 0.34", "O 1.52 -1.90 0.12", "O 1.51 0.80 3.06"]}, "Bader_charges_and_volumes_in_HSE06": "Y +2.26 e and 12.0 Å³; C -0.51 e and 13.3 Å³", "elastic_dipole_eV": {"HSE06": [17.5, 12.7, 6.3, 2.6, 1.8, 2.9], "DD-r²SCAN": [18.3, 13.4, 7.4, 2.8, 1.8, 2.9], "r²SCAN": [17.5, 12.8, 7.2, 2.6, 1.6, 2.7]}, "relaxation_volume_Å3": {"HSE06": 8.9, "DD-r²SCAN": 10.1, "r²SCAN": 10.2}, "slopes_of_the_formation_energy": {"meV_per_%_of_biaxial_strain": {"(0 0 1)": {"HSE06": -235, "DD-r²SCAN": -236, "r²SCAN": -224}}, "meV_per_%_of_strain_under_uniaxial_stress": {"[1 0 0]": {"HSE06": -107, "DD-r²SCAN": -112, "r²SCAN": -107}}}}], "levels": [{"transition": "(+3/+2)", "above_the_valence_band_eV": {"HSE06": 3.03, "DD-r²SCAN": 3.21, "r²SCAN": 2.09}, "growth_of_its_distance_from_the_valence_band_meV_per_GPa": {"HSE06": -58, "DD-r²SCAN": -83, "r²SCAN": -82}, "growth_of_its_distance_from_the_conduction_band_meV_per_GPa": {"HSE06": 55, "DD-r²SCAN": 85, "r²SCAN": 83}}, {"transition": "(+2/0)", "above_the_valence_band_eV": {"HSE06": 3.21, "DD-r²SCAN": 3.55, "r²SCAN": 2.42}, "growth_of_its_distance_from_the_valence_band_meV_per_GPa": {"HSE06": 14, "DD-r²SCAN": 26, "r²SCAN": 24}, "growth_of_its_distance_from_the_conduction_band_meV_per_GPa": {"HSE06": -18, "DD-r²SCAN": -24, "r²SCAN": -24}}], "agreement_of_the_methods": "Each of the defect's volumes and slopes has 3 methods. Of the 15 that aren't close to zero, they agree on every sign, and their range is a median 24% of the largest size. They agree on the order of the charges' volumes.", "series_in_HSE06": {"hydrostatic_pressure": {"volume_change_%": [-1.5, 0.0, 1.5], "pressure_GPa": [2.91, 0.0, -3.05], "band_gap_eV": [5.294, 5.296, 5.311], "charge_+3": {"change_in_formation_energy_meV": [260, 0, -274], "the_same_at_the_conduction_band_meV": [254, 0, -230], "mean_distance_from_Y_to_its_6_nearest_O_Å": [2.207, 2.217, 2.229], "mean_distance_from_C_to_its_2_nearest_O_Å": [1.3, 1.301, 1.301]}, "charge_+2": {"change_in_formation_energy_meV": [64, 0, -106], "the_same_at_the_conduction_band_meV": [60, 0, -76], "mean_distance_from_Y_to_its_6_nearest_O_Å": [2.223, 2.233, 2.244], "mean_distance_from_C_to_its_2_nearest_O_Å": [1.376, 1.377, 1.377]}, "charge_0": {"change_in_formation_energy_meV": [177, 0, -163], "mean_distance_from_Y_to_its_6_nearest_O_Å": [2.237, 2.25, 2.263], "mean_distance_from_C_to_its_1_nearest_O_Å": [1.432, 1.434, 1.436]}, "(+3/+2)_above_the_valence_band_eV": [2.831, 3.027, 3.196], "(+2/0)_above_the_valence_band_eV": [3.271, 3.215, 3.186], "notes": ["At +1.5%, the two levels of the charge +2 are in reverse order, so it isn't stable at any Fermi level there."]}, "biaxial_strain_on_(0 0 1)": {"strain_%": [-2.0, -1.0, 0.0, 1.0, 2.0], "stress_GPa": [-8.19, -4.09, 0.0, 3.97, 7.74], "volume_change_per_unit_strain": 1.05, "band_gap_eV": [5.553, 5.396, 5.296, 5.226, 5.17], "rise_of_the_valence_top_beyond_its_mean_slope_meV": [-42, -12, 0, -10, -36], "charge_+3": {"change_in_formation_energy_meV": [-36, 18, 0, -101, -263], "the_same_at_the_conduction_band_meV": [734, 318, 0, -312, -641], "mean_distance_from_Y_to_its_6_nearest_O_Å": [2.199, 2.207, 2.217, 2.228, 2.239], "mean_distance_from_C_to_its_2_nearest_O_Å": [1.299, 1.3, 1.301, 1.301, 1.302]}, "charge_+2": {"change_in_formation_energy_meV": [200, 113, 0, -159, -360], "the_same_at_the_conduction_band_meV": [714, 313, 0, -299, -612], "mean_distance_from_Y_to_its_6_nearest_O_Å": [2.211, 2.222, 2.233, 2.245, 2.257], "mean_distance_from_C_to_its_2_nearest_O_Å": [1.372, 1.375, 1.377, 1.378, 1.378]}, "charge_0": {"change_in_formation_energy_meV": [461, 232, 0, -236, -474], "mean_distance_from_Y_to_its_6_nearest_O_Å": [2.23, 2.239, 2.25, 2.262, 2.275], "mean_distance_from_C_to_its_1_nearest_O_Å": [1.434, 1.434, 1.434, 1.434, 1.433]}, "(+3/+2)_above_the_valence_band_eV": [3.264, 3.123, 3.027, 2.97, 2.931], "(+2/0)_above_the_valence_band_eV": [3.345, 3.274, 3.215, 3.176, 3.157]}, "uniaxial_stress_along_[1 0 0]": {"strain_%": [-1.0, 0.0, 1.0], "stress_GPa": [-2.3, 0.0, 2.43], "volume_change_per_unit_strain": 0.47, "band_gap_eV": [5.296, 5.296, 5.285], "charge_+3": {"change_in_formation_energy_meV": [70, 0, -73], "the_same_at_the_conduction_band_meV": [69, 0, -107], "mean_distance_from_Y_to_its_6_nearest_O_Å": [2.214, 2.217, 2.221], "mean_distance_from_C_to_its_2_nearest_O_Å": [1.301, 1.301, 1.3]}, "charge_+2": {"change_in_formation_energy_meV": [12, 0, -24], "the_same_at_the_conduction_band_meV": [12, 0, -46], "mean_distance_from_Y_to_its_6_nearest_O_Å": [2.229, 2.233, 2.238], "mean_distance_from_C_to_its_2_nearest_O_Å": [1.377, 1.377, 1.377]}, "charge_0": {"change_in_formation_energy_meV": [104, 0, -109], "mean_distance_from_Y_to_its_6_nearest_O_Å": [2.243, 2.25, 2.257], "mean_distance_from_C_to_its_1_nearest_O_Å": [1.433, 1.434, 1.435]}, "(+3/+2)_above_the_valence_band_eV": [2.97, 3.027, 3.077], "(+2/0)_above_the_valence_band_eV": [3.261, 3.215, 3.172]}}, "run_times": ["HSE06 relaxation and search for lower states of the perfect supercell, in the DFT code (144 atoms): 37 s on one H200.", "HSE06 relaxation and search for lower states, in the DFT code, 3 runs (144 atoms): 32 to 38 s each on one H100.", "HSE06 relaxations and searches for lower states under strain of the perfect supercell, in the DFT code, 2 runs (144 atoms): 54 to 107 s each on one H100.", "HSE06 relaxations and searches for lower states under strain of the perfect supercell, in the DFT code (144 atoms): 51 s on one H200.", "HSE06 relaxations and searches for lower states under strain, in the DFT code, 3 runs (144 atoms): 200 to 239 s each on one H100.", "DD-r²SCAN relaxation and search for lower states of the perfect supercell, in the DFT code (144 atoms): 49 s on one H200.", "DD-r²SCAN relaxation and search for lower states, in the DFT code, 3 runs (144 atoms): 47 to 74 s each on one H100.", "r²SCAN relaxation and search for lower states of the perfect supercell, in the DFT code (144 atoms): 147 s on 8 vCPUs (AMD EPYC).", "r²SCAN relaxation and search for lower states, in the DFT code, 3 runs (144 atoms): 445 to 487 s each on 8 vCPUs (AMD EPYC 9755)."]}